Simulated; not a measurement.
{"property": "cleavage with guests", "host": "TaN", "host_structure": "WC-type", "plane": "(1 0 -1 0)", "guest": "Cr on Ta sites", "coverage": "2.95 per nm², which is 1 in 4 of the plane's own cells", "series": ["The cleavage of WC-type TaN on (1 0 -1 0), with guests on Ta sites, 1 in 4 cells", "The cleavage of WC-type TaN on (1 0 -1 0), with Cr on Ta sites"], "definition": "The guests lie in an ordered sheet at the cut. The work of separation is the energy to part the crystal at a cut, per unit area, and so is the sum of the two new faces' energies. The rigid one moves the two sides apart with no atom relaxed, and the traction is its slope with the opening. The relaxed work's change for each guest is the guest's energy on the new face less that in the crystal, which is the segregation energy in Rice and Wang's theory of embrittlement. A negative one weakens the crystal. The number of guests is fixed, as in a fast fracture, and every cell is neutral. The relaxed work takes them from their lowest form in the crystal to their lowest on a face, and the rigid one parts the crystal as it has relaxed around them. The rigid values are those of one cut. The cut one layer further along, or one that leaves the guests on the other half, can be weaker. Other defects of the same atoms in the crystal, such as an interstitial guest beside a vacancy, weren't searched, and may be lower. The z axis is the plane's normal, so a slab's upper face is (1 0 -1 0).", "method": "r²SCAN in VASP 6.6.1 (a patched build), on 40 sites that are 12.7 Å thick, in a cell of 5.87 × 6.47 Å at 63°, with about 12.5 Å of vacuum once they're apart. The learned potential PET-MAD ranked the plane's cuts, of which r²SCAN's lowest was taken, and searched the clean faces for a reconstruction in this cell. It then relaxed the guest from the faces' outermost Ta sites, and from each sort of Ta site in the crystal, in 34 relaxations. r²SCAN relaxed the lowest forms, and every value and structure here is DFT's. In the crystal the plane's lattice and the cell's lean were held, and its height relaxed on the coarser mesh, so the traction at no opening isn't quite zero. The guest started from 10.5 and 3.5 μB, which VASP spreads over all its valence electrons, so that its d shell gets under half. In the guest's relaxations, the host's own atoms were given moments only on a face whose clean form has some. Proposed forms in which a layer peels off were left out, since in a metastable crystal they begin another phase. So were clean faces on which the search's heat or hard shakes had put an atom on another element's site, or sunk one metal below another, which takes diffusion. The slab's middle, with 8 of its atoms, was held as in the crystal. The rest was relaxed on 16 k-points, and the energy is on 48 k-points, with Methfessel–Paxton smearing of 0.2 eV and, where its faces differ, a dipole correction. A relaxation had that only if the slab has a gap and its two vacuum levels differ by over 1 eV. The closed cell has the same points in the plane, and its cut was opened by lengthening its third vector, with fewer points along that as it opens, which can move the curve's tail by up to 3% of the work. All values are from plane waves to 600 eV and the PAW datasets Ta_sv_GW, N_GW_new and Cr_sv_GW. Stresses were corrected for the basis's Pulay stress. Moments, parallel on each face, were tried on any d elements among the atoms that lose bonds, and then also on any C or N that loses about three or more. A magnetic state is given if it's over 4 meV lower, so where moments are just setting in, a traction can be too high by a few per cent of the peak. PBEsol, RPBE and r²SCAN+rVV10 repeated the key energies, and the traction at r²SCAN's peak, as single points on its structures, strained to their own lattices, but for r²SCAN+rVV10, which is on r²SCAN's. The other functionals had the starting moments of r²SCAN's magnetic states, and tried no others. Bader's charges are from critic2. Neighbours are listed out to 2.72 Å, or to 1.22 times the nearest one's distance if that is more, and gaps are those on the k-mesh. There is no spin–orbit coupling, zero-point motion or temperature.", "known_errors": "Values of this sort haven't been checked against measurements. In a few tests, a finer k-mesh, a thicker slab or single points in a second code, our DFT code, moved a guest's change in the relaxed work by about 0.01 eV, or under 1% of its cell's work. A harder search of 9 random cases moved none by over 0.01 eV. Those forms are included, but a face, or a guest on a site, may have a lower one too. The changes in the rigid work and the traction depend far more on the guest's form, and on how it lies to the cut: with N in AlN, two equally low forms give the first as 0.0 and −1.0 eV. ", "doubts": ["Some of these results are doubtful; see the notes after them."], "change_in_the_relaxed_work_eV_per_guest": {"r2SCAN": -0.42, "PBEsol": -0.2, "RPBE": -0.17, "r2SCAN+rVV10": -0.47}, "agreement_on_that_change": "The methods agree on the sign. They span 0.3 eV, or 95% of their mean size.", "change_in_the_relaxed_work_percent": {"r2SCAN": -4.8, "PBEsol": -2.2, "RPBE": -2.7, "r2SCAN+rVV10": -4.5}, "change_in_the_rigid_work_eV_per_guest": {"r2SCAN": null, "PBEsol": -1.84, "RPBE": -1.83, "r2SCAN+rVV10": null}, "change_in_the_peak_traction_percent": {"r2SCAN": -19.4, "PBEsol": -17.3, "RPBE": -19.4, "r2SCAN+rVV10": -18.7}, "agreement_on_the_traction's_change": "The methods agree on the sign. They span 2.1 percentage points, or 11% of their mean size.", "relaxed_work_of_separation_J_per_m2": {"with_guests": {"r2SCAN": 3.97, "PBEsol": 4.1, "RPBE": 2.84, "r2SCAN+rVV10": 4.71}, "clean": {"r2SCAN": 4.17, "PBEsol": 4.2, "RPBE": 2.92, "r2SCAN+rVV10": 4.94}}, "peak_traction_GPa": {"with_guests": {"r2SCAN": 50.7, "PBEsol": 52.0, "RPBE": 44.6, "r2SCAN+rVV10": 52.8}, "clean": {"r2SCAN": 62.9, "PBEsol": 63.0, "RPBE": 55.3, "r2SCAN+rVV10": 65.0}}, "cut": {"bonds_broken_in_the_cell": "8 Ta–N of 2.23 Å", "outermost_atoms": "4 N on the upper face and 4 Ta on the lower", "gap_between_its_atomic_planes_ang": 1.7}, "perfect_crystal_r2SCAN": {"space_group": "P-6m2 (187)", "conventional_cell_to_which_the_indices_refer": {"a_ang": 2.936, "c_ang": 2.885, "gamma": 120.0}, "atoms": [{"element": "Ta", "neighbours_ang": "6 N at 2.226", "bader_charge_e": 1.64}, {"element": "N", "neighbours_ang": "6 Ta at 2.226", "bader_charge_e": -1.64}]}, "guest_in_the_crystal_r2SCAN": {"distance_from_the_cut's_middle_ang": 1.01, "neighbours_ang": "4 N at 2.178, 2 N at 2.393", "bader_charge_e": 1.03, "moment_muB": 1.96, "expansion_along_the_normal_ang": -0.03, "starts_on_the_coarser_mesh": [{"start": "one of the search's, from 10.5 μB on the guest", "ended": "as the one given"}, {"start": "one of the search's, from 3.5 μB on the guest", "energy_eV": 0.0}], "structure": {"cell_ang": [[0.0, -5.872, 0.0], [5.769, -2.936, 0.0], [0.0, -1.468, 12.687]], "atoms_ang": ["N -1.440 0.013 1.689", "Ta 0.000 -2.938 3.365", "N -1.440 -1.468 4.221", "Ta 0.000 -4.403 5.917", "N -1.440 -2.936 6.762", "Ta 0.000 -5.871 8.465", "N -1.435 -4.406 9.308", "Ta 0.000 -7.364 11.022", "N -1.435 -5.872 11.854", "Ta 2.848 -1.468 0.837", "N 1.440 0.013 1.689", "Ta 2.884 -2.936 3.373", "N 1.440 -1.468 4.221", "Ta 2.884 -4.404 5.916", "N 1.440 -2.936 6.762", "Ta 2.883 -5.872 8.454", "N 1.435 -4.406 9.308", "Ta 2.885 -7.340 10.987", "N 1.435 -5.872 11.854", "Ta 5.769 -1.468 0.871", "N 4.330 -0.013 1.689", "Ta 5.769 -2.934 3.364", "N 4.331 -1.468 4.221", "Ta 5.769 -4.404 5.915", "N 4.330 -2.936 6.763", "Ta 5.769 -5.872 8.462", "N 4.334 -4.402 9.307", "Ta 5.769 -7.315 11.022", "N 4.303 -5.872 11.793", "Ta 8.690 -1.468 0.837", "N 7.208 -0.013 1.689", "Ta 8.654 -2.936 3.373", "N 7.207 -1.468 4.221", "Ta 8.654 -4.404 5.916", "N 7.209 -2.936 6.763", "Ta 8.655 -5.872 8.454", "N 7.204 -4.402 9.307", "Ta 8.654 -7.340 10.987", "N 7.236 -5.872 11.793", "Cr 0.000 -1.469 0.996"]}}, "guest_on_a_face_r2SCAN": {"face": "lower", "height_over_the_host's_outermost_atom_ang": -0.29, "neighbours_ang": "4 N at 2.072", "bader_charge_e": 1.19, "moment_muB": 2.58, "work_function_eV": {"upper_face": 5.45, "lower_face": 3.94}, "moment_muB_per_cell": 2.5, "starts_on_the_coarser_mesh": [{"start": "one of the search's, from 10.5 μB on the guest", "ended": "as the one given"}, {"start": "one of the search's, from 3.5 μB on the guest", "energy_eV": 0.0}], "structure": {"cell_ang": [[0.0, -5.872, 0.0], [5.769, -2.936, 0.0], [0.0, 0.0, 23.5]], "atoms_ang": ["N 0.007 0.000 6.125", "Ta -0.008 -2.944 8.756", "N -1.458 -1.468 9.674", "Ta 0.000 -4.404 11.335", "N -1.443 -2.936 12.183", "Ta 0.000 -5.872 13.888", "N -1.442 -4.404 14.730", "Ta 0.000 -7.339 16.488", "N -1.443 -5.871 17.088", "Ta 4.290 -1.468 6.470", "N 2.877 0.000 6.125", "Ta 2.892 -2.944 8.756", "N 1.442 -1.468 9.610", "Ta 2.884 -4.404 11.335", "N 1.442 -2.936 12.183", "Ta 2.884 -5.872 13.888", "N 1.442 -4.404 14.730", "Ta 2.884 -7.339 16.488", "N 1.442 -5.871 17.088", "Ta 7.211 -1.468 6.452", "N 5.776 0.001 6.125", "Ta 5.761 -2.927 8.756", "N 4.342 -1.468 9.674", "Ta 5.769 -4.404 11.335", "N 4.327 -2.936 12.183", "Ta 5.769 -5.871 13.888", "N 4.326 -4.404 14.730", "Ta 5.768 -7.339 16.488", "N 4.327 -5.871 17.088", "Ta 10.132 -1.468 6.470", "N 8.646 0.001 6.125", "Ta 8.661 -2.927 8.756", "N 7.211 -1.468 9.674", "Ta 8.653 -4.404 11.335", "N 7.211 -2.936 12.183", "Ta 8.653 -5.871 13.888", "N 7.211 -4.404 14.732", "Ta 8.654 -7.339 16.488", "N 7.211 -5.872 17.088", "Cr 1.442 -1.468 6.412"]}}, "clean_slab_r2SCAN": {"work_function_eV": {"upper_face": 5.45, "lower_face": 3.86}, "largest_move_from_the_crystal's_sites_ang": 1.84}, "rigid_opening_with_guests_r2SCAN": {"columns": ["opening_ang", "energy_J_per_m2", "traction_GPa", "largest_moment_muB"], "rows": ["0 | 0.0 | -0.06 | 1.96", "0.25 | 0.586 | 40.2 | 2.1", "0.45 | 1.511 | 50.0 | 2.17", "0.52 | 1.864 | 50.7 | 2.18", "0.65 | 2.517 | 49.4 | 2.21", "0.9 | 3.66 | 41.6 | 2.27", "1.4 | 4.964 | 11.6 | 2.72", "2.2 | 5.455 | 3.09 | 2.62", "apart | 5.805 | – | 2.5"]}, "rigid_opening_clean_r2SCAN": {"columns": ["opening_ang", "energy_J_per_m2", "traction_GPa", "largest_moment_muB"], "rows": ["0 | 0.0 | 0.01 | –", "0.25 | 0.727 | 50.0 | –", "0.45 | 1.879 | 62.3 | –", "0.51 | 2.256 | 62.9 | –", "0.65 | 3.128 | 60.9 | –", "0.9 | 4.535 | 50.7 | –", "1.4 | 6.119 | 12.6 | 0.72", "2.2 | 6.695 | 3.99 | 0.78", "apart | 6.938 | – | 0.2"]}, "notes_on_the_results": {"doubts": ["From either of two starts, a single point for PBEsol's value kept under half the moments of the state that it repeats, so it may be another magnetic state's.", "From either of two starts, a single point for RPBE's value kept under half the moments of the state that it repeats, so it may be another magnetic state's.", "r²SCAN gave the host's atoms at the faces moments of up to 0.55 μB, though the crystal isn't a magnet. It tends to overstate metals' magnetism.", "Even in the plane's own cell, the clean faces are a reconstruction that the search found, and which may need heat to form. Relaxed as they were cut, their work without spin is 1.98 J/m², or 48%, higher.", "In r²SCAN, with or without rVV10, the rigid cut's Ta face has several magnetic orders, and the cuts with and without the guest needn't be in the same one, so those two changes in the rigid work aren't given."]}, "run_times": ["r²SCAN relaxation of the crystal, in VASP (2 atoms): 229 s on 16 vCPUs (AMD EPYC).", "a search of cuts and their faces on the learned potential PET-MAD (10 atoms): 109 s on 16 vCPUs (AMD EPYC).", "r²SCAN relaxation of a slab, in VASP, 2 runs (10 atoms): 263 to 290 s each on 16 vCPUs (AMD EPYC).", "r²SCAN trial of moments, in VASP (10 atoms): 219 s on 16 vCPUs (AMD EPYC).", "r²SCAN relaxation of a slab, from a shake, in VASP (10 atoms): 478 s on 16 vCPUs (AMD EPYC).", "a search of faces in a wider cell on the learned potential PET-MAD (40 atoms): 562 s on 16 vCPUs (AMD EPYC).", "r²SCAN relaxation of a slab, in VASP, 5 runs (40 atoms): 622 to 8,895 s each on 32 vCPUs (AMD EPYC).", "r²SCAN trial of moments, in VASP (40 atoms): 1,871 s on 32 vCPUs (Intel Xeon).", "r²SCAN relaxation of a slab, from a shake, in VASP (40 atoms): 2,639 s on 32 vCPUs (AMD EPYC).", "a search of a guest's sites on the learned potential PET-MAD (40 atoms): 80 s on 16 vCPUs (AMD EPYC).", "r²SCAN single point of the closed cell, in VASP, 3 runs (40 atoms): 424 to 3,363 s each on 32 vCPUs (AMD EPYC).", "r²SCAN single point of a slab, in VASP, 4 runs (40 atoms): 1,896 to 8,040 s each on 32 vCPUs (AMD EPYC).", "r²SCAN single point of a partly opened cut, in VASP, 14 runs (40 atoms): 965 to 4,632 s each on 32 vCPUs (AMD EPYC, Intel Xeon).", "PBEsol relaxation of the crystal, in VASP (2 atoms): 56 s on 16 vCPUs (AMD EPYC).", "PBEsol single point of the closed cell, in VASP, 3 runs (40 atoms): 699 to 2,388 s each on 32 vCPUs (AMD EPYC, Intel Xeon).", "PBEsol single point of a slab, in VASP, 6 runs (40 atoms): 795 to 5,775 s each on 32 vCPUs (AMD EPYC, Intel Xeon).", "PBEsol single point of a partly opened cut, in VASP, 3 runs (40 atoms): 984 to 3,926 s each on 32 vCPUs (AMD EPYC, Intel Xeon).", "RPBE relaxation of the crystal, in VASP (2 atoms): 53 s on 16 vCPUs (AMD EPYC).", "RPBE single point of the closed cell, in VASP, 2 runs (40 atoms): 761 to 1,783 s each on 32 vCPUs (AMD EPYC).", "RPBE single point of a slab, in VASP, 5 runs (40 atoms): 1,080 to 6,288 s each on 32 vCPUs (AMD EPYC, Intel Xeon).", "RPBE single point of a partly opened cut, in VASP, 2 runs (40 atoms): 906 to 2,753 s each on 32 vCPUs (AMD EPYC, Intel Xeon).", "r²SCAN+rVV10 single point of the closed cell, in VASP, 2 runs (40 atoms): 1,363 to 2,871 s each on 32 vCPUs (AMD EPYC).", "r²SCAN+rVV10 single point of a slab, in VASP, 4 runs (40 atoms): 2,311 to 11,077 s each on 32 vCPUs (AMD EPYC, Intel Xeon).", "r²SCAN+rVV10 single point of a partly opened cut, in VASP, 2 runs (40 atoms): 1,014 to 2,174 s each on 32 vCPUs (AMD EPYC, Intel Xeon).", "r²SCAN relaxation of the crystal with its guest, in VASP, 4 runs (40 atoms): 3,733 to 4,655 s each on 32 vCPUs (AMD EPYC)."]}